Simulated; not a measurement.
{"formula": "Rb2Ga2Te3", "space_group": "C2/m", "property": "Bader charges", "method": {"name": "r²SCAN+rVV10, with Bader's analysis of the density", "program": "our DFT code", "known_error": "In our tests on over 100 crystals, our DFT code's and VASP's mean charges of an element differed by 0.01 e in the median, and by about 0.3 e at most, in perchlorates, where our DFT code's match a calculation with all the electrons."}, "notes": ["A Bader charge is not an oxidation state: in a salt it's usually smaller, and in an alloy it also counts how the atoms share the space.", "Our own script averages the atoms' charges, and gives any maximum of the density on a bond between two like atoms of a non-metal or metalloid to those atoms.", "The values leave out spin–orbit coupling.", "The remaining notes are on the crystal's structure and ground state.", "The gap in r²SCAN+rVV10 is typically 20 to 30% too narrow, by our tests."], "values": {"mean_charges_e": {"Rb": 0.78, "Ga": 0.53, "Te": -0.87}, "mean_basin_volumes_Å3": {"Rb": 30.0, "Ga": 20.3, "Te": 50.4}}, "structure": {"cell": {"a": 7.773, "b": 13.424, "c": 9.993, "beta": 104.94}, "sites": [["Rb", "2a", 0, 0, 0], ["Rb", "2d", 0, 0.5, 0.5], ["Rb", "4g", 0, 0.3478, 0], ["Ga", "8j", 0.0411, 0.1686, 0.6263], ["Te", "4i", 0.2131, 0, 0.7286], ["Te", "8j", 0.2379, 0.1817, 0.2615]], "relaxed_in": "r²SCAN+rVV10", "starting_structure": "a guess, made by putting other elements into another crystal's structure, and relaxing or resizing it with learned potentials"}, "ground_state": {"method": "r²SCAN+rVV10", "program": "our DFT code", "energy_above_hull_meV_per_atom": 0, "magnetic_order": "none"}, "run_times": {"this_property": ["Our DFT code, r²SCAN+rVV10 single point with Bader charges (14 atoms, 96 k-points): 22 s on 16 vCPUs (Intel Xeon)."]}}